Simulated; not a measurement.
{"formula": "Ba3YMnS6", "space_group": "R-3c", "property": "surface energy and work function", "of": {"face": "(0 1 -1 2)", "terminations": ["Ba, with S at 0.42 Å beneath it as cut", "S, with S at 0.70 Å and BaY at 1.40 Å beneath it as cut"]}, "method": {"name": "r²SCAN+rVV10 on a slab", "program": "dft"}, "notes": ["The cut breaks 12.1 Ba–S (3.18 to 3.31 Å), 4.0 Mn–S (2.51 Å) and 2.0 Y–S (2.73 Å) bonds per nm², for the two new faces together.", "The slab's two sides differ, so its energy and stress are their means, and any pair of numbers is in the order of the terminations.", "The slab is bare and stoichiometric. A learned potential (PET-OMat) chose its cut and starting positions, from which r²SCAN+rVV10 relaxed it, with its middle held.", "The remaining notes are on the crystal's structure and ground state.", "Without a U, r²SCAN+rVV10 can turn an insulating sulfide or selenide with moments into a metal, as r²SCAN did GaV₄S₈ in our tests, though most such metals had no gap in HSE06 either.", "r²SCAN+rVV10 can give a metal moments that are too large, or that the real one lacks, and can choose the wrong order."], "caution": "Some of these results are doubtful; see the notes after them.", "values": {"mean_surface_energy_J_per_m2": null, "work_function_eV": null}, "structure": {"cell": {"a": 11.977, "c": 13.544}, "sites": [["Ba", "18e", 0.379, 0, 0.25], ["Y", "6a", 0, 0, 0.25], ["Mn", "6b", 0, 0, 0], ["S", "36f", 0.0275, 0.1787, 0.3873]], "relaxed_in": "r²SCAN+rVV10", "starting_structure": "a guess, made by putting other elements into another crystal's structure, and relaxing or resizing it with learned potentials", "slab": {"atoms": 44, "thickness_A": 11.3, "surface_cell": {"a": 8.26, "b": 11.98, "gamma": 90.0}}}, "ground_state": {"method": "r²SCAN+rVV10", "program": "dft", "energy_above_hull_meV_per_atom": 0, "magnetic_order": "ferromagnetic"}, "notes_on_the_results": {"notes": ["The slab, or the cell that it's set against, may not have kept the crystal's state of spins and orbitals. So its figures are unreliable, and none is given as a value.", "The remaining notes are on the crystal's structure and ground state.", "The Mn ions lie on a symmetry axis and, by a rough count from the net moment, may have their d level partly filled. Uniform strains that split it led to no clearly lower state, but no run started from a Jahn–Teller distortion that alternates from ion to ion. So r²SCAN+rVV10 could have missed a gap that needs such a distortion, or an order of the orbitals or charges.", "The ground state's Fermi level lies about 0.3 eV above a gap of about 0.7 eV, with 2 electrons between them for every 22 atoms, and about 0.3 eV below a gap of about 0.9 eV, with 2 holes between them for every 22 atoms."], "on_the_method": {"known_error": "None applies, since it gives no value."}}, "run_times": {"this_property": ["The learned potential PET-OMat, first guess at the structure, which DFT may not use (22 atoms): 9 s on 4 vCPUs (AMD EPYC).", "The learned potential PET-OMat, screening and relaxations of candidate slabs, 4 runs: from 1.7 min (at most 96 atoms, 1 face) to 6.6 min (at most 96 atoms, 12 faces) on 16 vCPUs (AMD EPYC), summing to 15 min.", "r²SCAN+rVV10 relaxation in a fixed cell, 6 runs (44 atoms, spin-polarised, cell with vacuum): from 1.9 min (20 k-points, 5 steps) to 4.0 min (20 k-points, 6 steps) on 16 vCPUs (AMD EPYC), summing to 19 min.", "r²SCAN+rVV10 relaxation in a fixed cell (88 atoms, 12 k-points, spin-polarised, cell with vacuum, 5 steps): 5.2 min on 32 vCPUs (AMD EPYC).", "r²SCAN+rVV10 single point, 11 runs (spin-polarised): from 72 s (22 atoms, 392 k-points) to 6.4 min (88 atoms, 20 k-points, cell with vacuum) on 16 vCPUs (AMD EPYC), summing to 33 min.", "r²SCAN+rVV10 single point with band energies (44 atoms, 35 k-points, bands at 14 k-points, spin-polarised, cell with vacuum): 3.0 min on 16 vCPUs (AMD EPYC).", "Together these used 21 vCPU-hours.", "These runs were for 7 cuts of its faces together."]}}